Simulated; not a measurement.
{"series": "Wet etching by HF₂⁻ with NH₄⁺, with 3 further water molecules: Ge–GeH₃, with OH or GeH₃ on the centre", "what_changes": "the number of GeH₃ groups on the centre", "about": "These values are gathered from the members' own records, and the series may have further members that aren't given here. A pair of members is compared in the methods that have both. The methods disagree on it if two put it in opposite orders, each by more than any stated margin, and it's otherwise too close to tell if one is within that margin. Signs are counted likewise. A percentage is null where the mean size is within the margin. Agreement between methods doesn't show that they're right.", "quantities": [{"quantity": "the free-energy barrier at 25 °C, in kJ/mol, as the largest rise from the separate reactants, their complex or an intermediate", "methods_and_checks": ["Each cluster is a free molecule, whose name gives the bond that breaks after a dash, or as atoms 1 and 2 of its SMILES, and one step's rate isn't a film's etch rate. The functionals' values are def2-TZVPD single points by PySCF 2.15.1, in SMD water unless another continuum is named, on B3LYP-D4's structures, which a learned potential proposed, and with B3LYP-D4's vibrations. Any CCSD(T) is Psi4 1.11's DLPNO, with MP2's correction to the basis limit and ωB97M-V's solvation. The separate reactants are the cluster alone, and the etchant with its waters, each at 1 mol/L but for water, which is pure. Every method's barrier is along the path whose top is the lowest found by ωB97M-V, though it may start from a minimum beside that path, and every method's highest free energy is on that same path, which needn't be the lowest by the other methods. These calculations missed their check against measurements. ωB97M-V's barriers are 13 kJ/mol (17%) off on average for molecules in water, and order 49 of 53 clearly different pairs rightly, but its differences are about as far off as the measured ones are large. Against films' etch rates it's 27 kJ/mol (30%) off for Si, Ge and their compounds, and 44 (54%) too low for metals' oxides. It orders only 24 of 35 clear pairs of films rightly, and wrongly makes nitride faster than silica in dilute HF, and Ge slower than Si in H₂O₂.", "The etchant's parts start together, and the cost of bringing them together from a dilute bath is left out."], "members": [{"member": "Ge(OH)₃–GeH₃", "note": "Associative. Its zero leaves out the coming together of HF₂⁻ and NH₄⁺ from a dilute bath, whose free energy is +11 kJ/mol by ωB97M-V at 1 mol/L, from three waters round each.", "ωB97M-V": 148.1, "PBE0-D3(BJ)": 144.3, "r²SCAN-D4": 139.7, "LC-ωPBE-D3(BJ)": 163.0, "ωB97M-V in C-PCM": 139.4}, {"member": "Ge(GeH₃)(OH)₂–GeH₃", "note": "Direct. Its zero leaves out the coming together of HF₂⁻ and NH₄⁺ from a dilute bath, whose free energy is +11 kJ/mol by ωB97M-V at 1 mol/L, from three waters round each.", "ωB97M-V": 125.0, "PBE0-D3(BJ)": 124.8, "r²SCAN-D4": 115.5, "LC-ωPBE-D3(BJ)": 144.9, "ωB97M-V in C-PCM": 127.8}, {"member": "Ge(GeH₃)₂(OH)–GeH₃", "note": "Direct. Its zero leaves out the coming together of HF₂⁻ and NH₄⁺ from a dilute bath, whose free energy is +11 kJ/mol by ωB97M-V at 1 mol/L, from three waters round each.", "ωB97M-V": 128.1, "PBE0-D3(BJ)": 130.2, "r²SCAN-D4": 126.1, "LC-ωPBE-D3(BJ)": 147.1, "ωB97M-V in C-PCM": 140.8}, {"member": "Ge(GeH₃)₃–GeH₃", "note": "Direct. Its zero leaves out the coming together of HF₂⁻ and NH₄⁺ from a dilute bath, whose free energy is +11 kJ/mol by ωB97M-V at 1 mol/L, from three waters round each.", "ωB97M-V": 167.1, "PBE0-D3(BJ)": 174.4, "r²SCAN-D4": 168.4, "LC-ωPBE-D3(BJ)": 184.7, "ωB97M-V in C-PCM": 177.2}], "agreement": {"margin": 4.0, "all methods": {"on_each_member's_sign": {"agree": 4, "disagree": 0}, "on_each_pair's_order": {"agree": 4, "disagree": 0, "too_close_to_tell": 2}}, "PBE0-D3(BJ) against ωB97M-V": {"on_each_member's_sign": {"agree": 4, "disagree": 0}, "on_each_pair's_order": {"agree": 5, "disagree": 0, "too_close_to_tell": 1}, "mean_difference": 1.35, "mean_absolute_difference_as_percent_of_the_mean_size": 2.4, "mean_absolute_difference_in_changes_between_members_as_percent_of_their_mean_size": 24.3}, "r²SCAN-D4 against ωB97M-V": {"on_each_member's_sign": {"agree": 4, "disagree": 0}, "on_each_pair's_order": {"agree": 5, "disagree": 0, "too_close_to_tell": 1}, "mean_difference": -4.65, "mean_absolute_difference_as_percent_of_the_mean_size": 3.7, "mean_absolute_difference_in_changes_between_members_as_percent_of_their_mean_size": 26.5}, "LC-ωPBE-D3(BJ) against ωB97M-V": {"on_each_member's_sign": {"agree": 4, "disagree": 0}, "on_each_pair's_order": {"agree": 5, "disagree": 0, "too_close_to_tell": 1}, "mean_difference": 17.9, "mean_absolute_difference_as_percent_of_the_mean_size": 12.6, "mean_absolute_difference_in_changes_between_members_as_percent_of_their_mean_size": 11.2}, "ωB97M-V in C-PCM against ωB97M-V": {"on_each_member's_sign": {"agree": 4, "disagree": 0}, "on_each_pair's_order": {"agree": 4, "disagree": 0, "too_close_to_tell": 2}, "mean_difference": 4.23, "mean_absolute_difference_as_percent_of_the_mean_size": 6.0, "mean_absolute_difference_in_changes_between_members_as_percent_of_their_mean_size": 48.9}}}, {"quantity": "the path's highest free energy above the separate reactants at 25 °C, in kJ/mol", "methods_and_checks": ["Each cluster is a free molecule, whose name gives the bond that breaks after a dash, or as atoms 1 and 2 of its SMILES, and one step's rate isn't a film's etch rate. The functionals' values are def2-TZVPD single points by PySCF 2.15.1, in SMD water unless another continuum is named, on B3LYP-D4's structures, which a learned potential proposed, and with B3LYP-D4's vibrations. Any CCSD(T) is Psi4 1.11's DLPNO, with MP2's correction to the basis limit and ωB97M-V's solvation. The separate reactants are the cluster alone, and the etchant with its waters, each at 1 mol/L but for water, which is pure. Every method's barrier is along the path whose top is the lowest found by ωB97M-V, though it may start from a minimum beside that path, and every method's highest free energy is on that same path, which needn't be the lowest by the other methods. These calculations missed their check against measurements. ωB97M-V's barriers are 13 kJ/mol (17%) off on average for molecules in water, and order 49 of 53 clearly different pairs rightly, but its differences are about as far off as the measured ones are large. Against films' etch rates it's 27 kJ/mol (30%) off for Si, Ge and their compounds, and 44 (54%) too low for metals' oxides. It orders only 24 of 35 clear pairs of films rightly, and wrongly makes nitride faster than silica in dilute HF, and Ge slower than Si in H₂O₂.", "The etchant's parts start together, and the cost of bringing them together from a dilute bath is left out."], "members": [{"member": "Ge(OH)₃–GeH₃", "ωB97M-V": 148.1, "PBE0-D3(BJ)": 144.3, "r²SCAN-D4": 139.7, "LC-ωPBE-D3(BJ)": 163.0, "ωB97M-V in C-PCM": 139.4}, {"member": "Ge(GeH₃)(OH)₂–GeH₃", "ωB97M-V": 125.0, "PBE0-D3(BJ)": 124.8, "r²SCAN-D4": 115.5, "LC-ωPBE-D3(BJ)": 144.9, "ωB97M-V in C-PCM": 127.8}, {"member": "Ge(GeH₃)₂(OH)–GeH₃", "ωB97M-V": 128.1, "PBE0-D3(BJ)": 130.2, "r²SCAN-D4": 126.1, "LC-ωPBE-D3(BJ)": 147.1, "ωB97M-V in C-PCM": 140.8}, {"member": "Ge(GeH₃)₃–GeH₃", "ωB97M-V": 167.1, "PBE0-D3(BJ)": 174.4, "r²SCAN-D4": 168.4, "LC-ωPBE-D3(BJ)": 184.7, "ωB97M-V in C-PCM": 177.2}], "agreement": {"margin": 4.0, "all methods": {"on_each_member's_sign": {"agree": 4, "disagree": 0}, "on_each_pair's_order": {"agree": 4, "disagree": 0, "too_close_to_tell": 2}}, "PBE0-D3(BJ) against ωB97M-V": {"on_each_member's_sign": {"agree": 4, "disagree": 0}, "on_each_pair's_order": {"agree": 5, "disagree": 0, "too_close_to_tell": 1}, "mean_difference": 1.35, "mean_absolute_difference_as_percent_of_the_mean_size": 2.4, "mean_absolute_difference_in_changes_between_members_as_percent_of_their_mean_size": 24.3}, "r²SCAN-D4 against ωB97M-V": {"on_each_member's_sign": {"agree": 4, "disagree": 0}, "on_each_pair's_order": {"agree": 5, "disagree": 0, "too_close_to_tell": 1}, "mean_difference": -4.65, "mean_absolute_difference_as_percent_of_the_mean_size": 3.7, "mean_absolute_difference_in_changes_between_members_as_percent_of_their_mean_size": 26.5}, "LC-ωPBE-D3(BJ) against ωB97M-V": {"on_each_member's_sign": {"agree": 4, "disagree": 0}, "on_each_pair's_order": {"agree": 5, "disagree": 0, "too_close_to_tell": 1}, "mean_difference": 17.9, "mean_absolute_difference_as_percent_of_the_mean_size": 12.6, "mean_absolute_difference_in_changes_between_members_as_percent_of_their_mean_size": 11.2}, "ωB97M-V in C-PCM against ωB97M-V": {"on_each_member's_sign": {"agree": 4, "disagree": 0}, "on_each_pair's_order": {"agree": 4, "disagree": 0, "too_close_to_tell": 2}, "mean_difference": 4.23, "mean_absolute_difference_as_percent_of_the_mean_size": 6.0, "mean_absolute_difference_in_changes_between_members_as_percent_of_their_mean_size": 48.9}}}]}